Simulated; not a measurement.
{"series": "The wires of Ir (fcc) along [111]", "what_changes": "the diameter, and with it the cross-section's shape and any surplus element", "about": "These values are gathered from the members' own records, and the series may have further members that aren't given here. A pair of members is compared in the methods that have both. The methods disagree on it if two put it in opposite orders, each by more than any stated margin, and it's otherwise too close to tell if one is within that margin. Signs are counted likewise. A percentage is null where the mean size is within the margin. Agreement between methods doesn't show that they're right.", "quantities": [{"quantity": "the ballistic conductance per area along [111], in 1/(fΩ m²)", "methods_and_checks": [{"for": ["0.44 nm, of Ir7", "0.57 nm, of Ir12", "0.92 nm, of Ir31", "1.22 nm, of Ir55", "1.52 nm, of Ir85"], "about": "Plane-wave DFT in VASP, for perfect, free-standing cuts through the crystal, relaxed in r²SCAN in their shortest repeat, and scaled to each other method's lattice. Sizes are nominal. The ballistic conductance counts the open channels at 300 K, and isn't a resistivity. It hasn't been checked against measurements."}, {"for": ["0.81 nm, of Ir24"], "about": "Plane-wave DFT in VASP, for perfect, free-standing cuts through the crystal, relaxed in r²SCAN in their shortest repeat, and scaled to each other method's lattice. PBEsol+SOC has spin–orbit coupling. Sizes are nominal. The ballistic conductance counts the open channels at 300 K, and isn't a resistivity. It hasn't been checked against measurements."}], "members": [{"member": "0.44 nm, of Ir7", "note": "It has moments in r²SCAN, unlike the bulk in these runs. r²SCAN tends to overestimate a metal's moments, so they may be too large or spurious. In r²SCAN two starts ended in different states of the spins, and this is the lowest that we found. In r²SCAN, PBEsol and RPBE it has a gap, so only thermal carriers conduct, and their number is very unsure, as these functionals usually underestimate gaps. The work function is then counted from within that gap. In PBEsol two starts ended in different states of the spins. ", "r²SCAN": 0.0527, "PBEsol": 0.181, "RPBE": 0.113}, {"member": "0.57 nm, of Ir12", "note": "It has moments in r²SCAN, unlike the bulk in these runs. r²SCAN tends to overestimate a metal's moments, so they may be too large or spurious. The methods differ by over half on the largest moment, which is part of their spread. In PBEsol and RPBE the conductance changes by over half within 0.1 eV of the chemical potential, so a small error in the levels would move it much.", "r²SCAN": 0.644, "PBEsol": 0.705, "RPBE": 0.563}, {"member": "0.81 nm, of Ir24", "note": "In PBEsol and RPBE the structure from r²SCAN's first relaxation is over 10 meV lower than this one, and has a conductance that differs by over a tenth. So any agreement between the methods rests on this structure. It has moments in r²SCAN, unlike the bulk in these runs. r²SCAN tends to overestimate a metal's moments, so they may be too large or spurious. The methods differ by over half on the largest moment, which is part of their spread. In r²SCAN two starts ended in different states of the spins, and this is the lowest that we found. In RPBE the conductance changes by over half within 0.1 eV of the chemical potential, so a small error in the levels would move it much.", "r²SCAN": 0.266, "PBEsol": 0.536, "RPBE": 0.406, "PBEsol+SOC": 0.305}, {"member": "0.92 nm, of Ir31", "note": "A start with moments didn't settle or gave no result, so a lower magnetic state may be missed. It has moments in r²SCAN, unlike the bulk in these runs. r²SCAN tends to overestimate a metal's moments, so they may be too large or spurious. The methods differ by over half on the largest moment, which is part of their spread.", "r²SCAN": 0.693, "PBEsol": 0.733, "RPBE": 0.779}, {"member": "1.22 nm, of Ir55", "r²SCAN": 0.649, "PBEsol": 0.691, "RPBE": 0.655}, {"member": "1.52 nm, of Ir85", "r²SCAN": 0.472, "PBEsol": 0.474, "RPBE": 0.461}], "agreement": {"margin": 0.06, "all methods": {"on_each_member's_sign": {"agree": 5, "disagree": 0, "too_close_to_tell": 1}, "on_each_pair's_order": {"agree": 11, "disagree": 1, "too_close_to_tell": 3}}, "PBEsol against r²SCAN": {"on_each_member's_sign": {"agree": 5, "disagree": 0, "too_close_to_tell": 1}, "on_each_pair's_order": {"agree": 11, "disagree": 1, "too_close_to_tell": 3}, "mean_difference": 0.0905, "mean_absolute_difference_as_percent_of_the_mean_size": 19.6, "mean_absolute_difference_in_changes_between_members_as_percent_of_their_mean_size": 35.9}, "RPBE against r²SCAN": {"on_each_member's_sign": {"agree": 5, "disagree": 0, "too_close_to_tell": 1}, "on_each_pair's_order": {"agree": 11, "disagree": 0, "too_close_to_tell": 4}, "mean_difference": 0.0334, "mean_absolute_difference_as_percent_of_the_mean_size": 13.8, "mean_absolute_difference_in_changes_between_members_as_percent_of_their_mean_size": 32.1}}}, {"quantity": "the excess energy over the bulk and any surplus element, for the nominal surface, in J/m²", "methods_and_checks": [{"for": ["0.44 nm, of Ir7", "0.57 nm, of Ir12", "0.92 nm, of Ir31", "1.22 nm, of Ir55", "1.52 nm, of Ir85"], "about": "Plane-wave DFT in VASP, for perfect, free-standing cuts through the crystal, relaxed in r²SCAN in their shortest repeat, and scaled to each other method's lattice. Sizes are nominal. The ballistic conductance counts the open channels at 300 K, and isn't a resistivity. It hasn't been checked against measurements."}, {"for": ["0.81 nm, of Ir24"], "about": "Plane-wave DFT in VASP, for perfect, free-standing cuts through the crystal, relaxed in r²SCAN in their shortest repeat, and scaled to each other method's lattice. PBEsol+SOC has spin–orbit coupling. Sizes are nominal. The ballistic conductance counts the open channels at 300 K, and isn't a resistivity. It hasn't been checked against measurements."}], "members": [{"member": "0.44 nm, of Ir7", "note": "It has moments in r²SCAN, unlike the bulk in these runs. r²SCAN tends to overestimate a metal's moments, so they may be too large or spurious. In r²SCAN two starts ended in different states of the spins, and this is the lowest that we found. In r²SCAN, PBEsol and RPBE it has a gap, so only thermal carriers conduct, and their number is very unsure, as these functionals usually underestimate gaps. The work function is then counted from within that gap. In PBEsol two starts ended in different states of the spins. ", "r²SCAN": 3.33, "PBEsol": 3.74, "RPBE": 2.85}, {"member": "0.57 nm, of Ir12", "note": "It has moments in r²SCAN, unlike the bulk in these runs. r²SCAN tends to overestimate a metal's moments, so they may be too large or spurious. The methods differ by over half on the largest moment, which is part of their spread. In PBEsol and RPBE the conductance changes by over half within 0.1 eV of the chemical potential, so a small error in the levels would move it much.", "r²SCAN": 3.24, "PBEsol": 3.53, "RPBE": 2.73}, {"member": "0.81 nm, of Ir24", "note": "In PBEsol and RPBE the structure from r²SCAN's first relaxation is over 10 meV lower than this one, and has a conductance that differs by over a tenth. So any agreement between the methods rests on this structure. It has moments in r²SCAN, unlike the bulk in these runs. r²SCAN tends to overestimate a metal's moments, so they may be too large or spurious. The methods differ by over half on the largest moment, which is part of their spread. In r²SCAN two starts ended in different states of the spins, and this is the lowest that we found. In RPBE the conductance changes by over half within 0.1 eV of the chemical potential, so a small error in the levels would move it much.", "r²SCAN": 3.23, "PBEsol": 3.52, "RPBE": 2.72}, {"member": "0.92 nm, of Ir31", "note": "A start with moments didn't settle or gave no result, so a lower magnetic state may be missed. It has moments in r²SCAN, unlike the bulk in these runs. r²SCAN tends to overestimate a metal's moments, so they may be too large or spurious. The methods differ by over half on the largest moment, which is part of their spread.", "r²SCAN": 3.39, "PBEsol": 3.65, "RPBE": 2.86}, {"member": "1.22 nm, of Ir55", "r²SCAN": 3.24, "PBEsol": 3.46, "RPBE": 2.7}, {"member": "1.52 nm, of Ir85", "r²SCAN": 3.2, "PBEsol": 3.44, "RPBE": 2.68}], "agreement": {"margin": 0.03, "all methods": {"on_each_member's_sign": {"agree": 6, "disagree": 0}, "on_each_pair's_order": {"agree": 9, "disagree": 1, "too_close_to_tell": 5}}, "PBEsol against r²SCAN": {"on_each_member's_sign": {"agree": 6, "disagree": 0}, "on_each_pair's_order": {"agree": 9, "disagree": 1, "too_close_to_tell": 5}, "mean_difference": 0.285, "mean_absolute_difference_as_percent_of_the_mean_size": 8.7, "mean_absolute_difference_in_changes_between_members_as_percent_of_their_mean_size": 90.4}, "RPBE against r²SCAN": {"on_each_member's_sign": {"agree": 6, "disagree": 0}, "on_each_pair's_order": {"agree": 9, "disagree": 0, "too_close_to_tell": 6}, "mean_difference": -0.515, "mean_absolute_difference_as_percent_of_the_mean_size": 15.7, "mean_absolute_difference_in_changes_between_members_as_percent_of_their_mean_size": 29.6}}}]}